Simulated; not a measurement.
{"series": "Fe at the grain boundaries of Mo (bcc)", "what_changes": "the boundary", "about": "These values are gathered from the members' own records, and the series may have further members that aren't given here. A pair of members is compared in the methods that have both. The methods disagree on it if two put it in opposite orders, each by more than any stated margin, and it's otherwise too close to tell if one is within that margin. Signs are counted likewise. A percentage is null where the mean size is within the margin. Agreement between methods doesn't show that they're right.", "quantities": [{"quantity": "segregation energy, in eV: the guest's lowest form at the boundary less its lowest in the bulk, so negative where it's bound", "methods_and_checks": ["r²SCAN relaxations, from a learned potential's search, with the other methods as single points on those structures, scaled to their own lattices. They're at 0 K, with one guest in a small periodic cell. In our tests on 14 cases in metals, twice the area moved the lowest segregation energy by 0.04 eV on average (6% of the mean size, and at most 0.20 eV), and the change in the work of separation by 0.05 eV on average (5% of the mean size, and at most 0.39 eV). Harder searches on other potentials found a form over 0.05 eV lower, in the bulk or at the boundary, in none of 40 random cases, and on the faces in 1 of 40. This sort missed its lab check, of segregation energies in metals. Differences between guests' enthalpies in one metal were off by 0.43 eV, or 139% of their measured size. The median of three of our higher-energy boundaries stood for a polycrystal. Ours is the lowest site's energy at 0 K, while a measurement is made hot, and averages over many sites."], "members": [{"member": "Σ3 (112)[1-10] symmetric tilt boundary", "r²SCAN": -0.13, "PBEsol": -0.21, "RPBE": -0.17}, {"member": "Σ5 (310)[001] symmetric tilt boundary", "r²SCAN": -0.26, "PBEsol": -0.39, "RPBE": -0.31}, {"member": "Σ3 (111)[1-10] symmetric tilt boundary", "r²SCAN": -0.83, "PBEsol": -1.22, "RPBE": -0.94}, {"member": "Σ9 (114)[1-10] symmetric tilt boundary", "r²SCAN": -0.8, "PBEsol": -1.22, "RPBE": -0.92}, {"member": "Σ19 (116)[1-10] symmetric tilt boundary", "r²SCAN": -1.01, "PBEsol": -1.43, "RPBE": -1.11}, {"member": "Σ5 (210)[001] symmetric tilt boundary", "r²SCAN": -0.61, "PBEsol": -1.22, "RPBE": -0.94}], "agreement": {"margin": 0.05, "PBEsol against r²SCAN": {"on_each_member's_sign": {"agree": 6, "disagree": 0}, "on_each_pair's_order": {"agree": 12, "disagree": 0, "too_close_to_tell": 3}, "mean_difference": -0.342, "mean_absolute_difference_as_percent_of_the_mean_size": 56.3, "mean_absolute_difference_in_changes_between_members_as_percent_of_their_mean_size": 56.3}, "RPBE against r²SCAN": {"on_each_member's_sign": {"agree": 6, "disagree": 0}, "on_each_pair's_order": {"agree": 12, "disagree": 0, "too_close_to_tell": 3}, "mean_difference": -0.125, "mean_absolute_difference_as_percent_of_the_mean_size": 20.6, "mean_absolute_difference_in_changes_between_members_as_percent_of_their_mean_size": 26.5}}}, {"quantity": "change in the ideal work of separation, in eV for each guest, when the boundary is parted into two free faces, with the guest in its lowest form on or just under either face", "methods_and_checks": ["r²SCAN relaxations, from a learned potential's search, with the other methods as single points on those structures, scaled to their own lattices. They're at 0 K, with one guest in a small periodic cell. In our tests on 14 cases in metals, twice the area moved the lowest segregation energy by 0.04 eV on average (6% of the mean size, and at most 0.20 eV), and the change in the work of separation by 0.05 eV on average (5% of the mean size, and at most 0.39 eV). Harder searches on other potentials found a form over 0.05 eV lower, in the bulk or at the boundary, in none of 40 random cases, and on the faces in 1 of 40. This sort passed its lab check, of the sign of a guest's effect on cohesion in metals. Most of those measurements are loose, and the size of the change is unchecked."], "members": [{"member": "Σ3 (112)[1-10] symmetric tilt boundary", "r²SCAN": -0.4, "PBEsol": -0.32, "RPBE": -0.36}, {"member": "Σ5 (310)[001] symmetric tilt boundary", "r²SCAN": -0.62, "PBEsol": -0.42, "RPBE": -0.52}, {"member": "Σ3 (111)[1-10] symmetric tilt boundary", "r²SCAN": 0.21, "PBEsol": 0.59, "RPBE": 0.31}, {"member": "Σ9 (114)[1-10] symmetric tilt boundary", "r²SCAN": -0.06, "PBEsol": 0.45, "RPBE": 0.12}, {"member": "Σ19 (116)[1-10] symmetric tilt boundary", "r²SCAN": 0.04, "PBEsol": 0.53, "RPBE": 0.21}, {"member": "Σ5 (210)[001] symmetric tilt boundary", "r²SCAN": -0.44, "PBEsol": 0.24, "RPBE": -0.03}], "agreement": {"margin": 0.05, "PBEsol against r²SCAN": {"on_each_member's_sign": {"agree": 3, "disagree": 2, "too_close_to_tell": 1}, "on_each_pair's_order": {"agree": 14, "disagree": 0, "too_close_to_tell": 1}, "mean_difference": 0.39, "mean_absolute_difference_as_percent_of_the_mean_size": 132.2, "mean_absolute_difference_in_changes_between_members_as_percent_of_their_mean_size": 68.1}, "RPBE against r²SCAN": {"on_each_member's_sign": {"agree": 3, "disagree": 1, "too_close_to_tell": 2}, "on_each_pair's_order": {"agree": 14, "disagree": 0, "too_close_to_tell": 1}, "mean_difference": 0.167, "mean_absolute_difference_as_percent_of_the_mean_size": 56.5, "mean_absolute_difference_in_changes_between_members_as_percent_of_their_mean_size": 36.4}}}]}